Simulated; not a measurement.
{"material": "P6₃/mmc WSe₂(0001) on P-4m2 AlInAs₂(112) [zincblende (110)]", "family": "junctions of semiconductors and insulators", "design": {"substrate": "AlInAs2", "film": "WSe2", "fit": 1}, "method": "One abrupt interface between two stoichiometric slabs in vacuum, at 0 K, with the film strained to the substrate. Indices are on the axes of each space group's standard setting. Each crystal was relaxed beforehand in r²SCAN+rVV10 in VASP. The learned potential PET-MAD ranked its faces and endings, and with D3 chose the arrangement, and but for magnetic metals and some other magnets set the film's thinning and inner displacements and each slab's far face, which DFT holds as they are. r²SCAN+rVV10 in our DFT code (PAW, 480 eV, dipole correction) relaxed up to 6 Å on each side of the interface, and the same atoms of each slab alone, for up to three pairs of endings. The values are those of the pair with the highest work of separation less the cost of its two cuts, which is the potential's less what the bare slabs gain in DFT. Band edges are those of the unstrained bulk crystals in HSE06, plus any spin–orbit shift from r²SCAN in VASP, lined up by the atoms' potentials in each slab's middle, and followed to the interface along any field there.", "check_against_measurements": {"summary": "The valence offsets were compared with published measurements on 103 pairs, whatever face was measured, and the conduction offsets on 40, many of them derived from measured gaps. They were 0.91 and 0.93 eV off (root mean square). Half of the valence offsets were within 0.38 eV, but 19 missed by over 1 eV, and the worst by 3.9 eV. Sorted afterwards, those with a face that is said to be made neutral by a partly filled plane, or with a warning of a field, did no better than predicting no change, and those with a gap of over 6 eV were about 1.2 eV off. The work and the dipole are unchecked. About a fifth of the library was added after this comparison: most of its magnets, ordered alloys and semimetals, every crystal of over 24 atoms, and those with Pr, Nd or a noble gas.", "properties": {"valence offset": {"bar": "missed, with a mean error in a change of 0.92 eV, against a bar of 0.35 and 1.76 for predicting no change", "least_change_taken_as_resolved": "0.95 eV"}, "conduction offset": {"bar": "missed, with a mean error in a change of 0.70 eV, against a bar of 0.35 and 1.42 for predicting no change", "least_change_taken_as_resolved": "0.95 eV"}}}, "warnings": ["AlInAs₂ is a small ordered cell, which stands for a crystal whose mixed atoms are usually disordered. Its gap and band edges may differ from a random one's by a few tenths of an eV.", "Nothing tests whether the two crystals would react, or whether this interface could be grown. Other faces, endings or oxygen contents can give very different values."], "caution": "Some of these results are doubtful; see the notes after them.", "substrate": {"formula": "AlInAs2", "space_group": "P-4m2", "lattice_lengths_A": [4.14, 4.14, 5.898], "face": "(112)", "cells_in_the_ending": 1, "outer_planes_before_relaxing": "AlInAs₂, AlInAs₂ at 2.2 Å", "hse06_gap_eV": 1.4, "r2scan_rvv10_gap_without_spin_orbit_coupling_eV": 1.22, "spin_orbit_coupling_included": true, "bare_ionisation_energy_eV": 5.35, "bare_electron_affinity_eV": 3.95}, "film": {"formula": "WSe2", "space_group": "P6_3/mmc", "lattice_lengths_A": [3.299, 3.299, 13.083], "face": "(0001)", "cells_in_the_ending": 1, "outer_planes_before_relaxing": "Se, W at 1.7 Å", "note": "The lattice lengths are the unstrained crystal's, and the bare levels the strained film's.", "hse06_gap_eV": 1.42, "r2scan_rvv10_gap_without_spin_orbit_coupling_eV": 1.12, "spin_orbit_coupling_included": true, "bare_ionisation_energy_eV": 5.2, "bare_electron_affinity_eV": 3.78}, "fit": "10 cells of WSe₂(0001) on 2 of AlInAs₂(112), with [1-100] along [1-10], in 97.3 Å² and 208 atoms; the film is strained by +2.5% and +0.8% in the plane and −0.4% along its normal", "values": {"valence_offset_eV": 0.1, "conduction_offset_eV": 0.12, "work_of_separation_J_per_m2": 0.25, "shortest_distance_across_A": 3.41, "interface_dipole_eV": -0.05, "alignment": "between types I and II, as the two valence edges are nearly level"}, "standard_errors": {}, "definitions": {"valence_offset_eV": "The film's valence edge less the substrate's.", "conduction_offset_eV": "The film's conduction edge less the substrate's.", "work_of_separation_J_per_m2": "The energy to part the interface into two relaxed slabs, with the film still strained.", "shortest_distance_across_A": "The shortest distance between an atom of the substrate and one of the film.", "interface_dipole_eV": "How far joining raises the film's levels against the substrate's, from where a common vacuum level puts them."}, "search": ["the learned potential PET-MAD, with D3's dispersion, relaxed 32 placings, and has a work of separation of 0.27 J/m² for this one", "AlInAs₂ ends, before relaxing and in one cell of its face, in AlInAs₂, AlInAs₂ at 2.2 Å", "WSe₂ ends, before relaxing and in one cell of its face, in Se, W at 1.7 Å", "AlInAs₂'s indices are on its ordered cell's axes, and its (112) is the (110) face of its parent zincblende"], "other_endings": [], "bonding": "shortest distance across 3.41 Å (Se–As, the film's atom first); contacts within 1.17 times their covalent radii and 0.7 Å of both atoms' shortest: none", "structure": {"cell_A": [[5.855, 0.0, 0.0], [0.0, 16.621, 0.0], [0.0, 0.0, 60.48]], "symbols": "As In Al As As In Al As As In Al As As In Al As As In Al As As In Al As As In Al As As In Al As As In Al As As In Al As As In Al As As In Al As As In Al As As In Al As As In Al As As In Al As As In Al As As In Al As As In Al As As In Al As As In Al As As In Al As Se W Se Se W Se Se W Se Se W Se Se W Se Se W Se Se W Se Se W Se Se W Se Se W Se Se W Se Se W Se Se W Se Se W Se Se W Se Se W Se Se W Se Se W Se Se W Se Se W Se Se W Se Se W Se Se W Se Se W Se Se W Se Se W Se Se W Se Se W Se Se W Se Se W Se Se W Se Se W Se Se W Se Se W Se Se W Se Se W Se Se W Se Se W Se Se W Se Se W Se", "substrate_atoms": 88, "positions_from_the_learned_potential_A": [[4.31, 1.82, 6.57], [5.43, 4.05, 7.33], [5.42, 8.14, 7.37], [4.11, 6.2, 6.74], [1.46, 8.08, 8.89], [2.95, 1.93, 8.85], [2.93, 6.1, 8.9], [1.48, 4.1, 9.09], [4.37, 6.02, 10.93], [5.83, 8.2, 11.07], [5.84, 4.03, 11.06], [4.35, 2.05, 11.1], [1.46, 3.96, 13.03], [2.93, 6.12, 13.12], [2.93, 1.97, 13.12], [1.46, 8.29, 13.21], [4.39, 1.9, 15.11], [5.85, 4.06, 15.19], [0.0, 8.22, 15.19], [4.39, 6.23, 15.28], [1.46, 8.14, 17.18], [2.93, 2.0, 17.27], [2.93, 6.16, 17.27], [1.46, 4.17, 17.36], [4.39, 6.08, 19.26], [0.0, 8.25, 19.35], [5.85, 4.09, 19.35], [4.39, 2.11, 19.44], [1.46, 4.02, 21.34], [2.93, 6.19, 21.43], [2.93, 2.03, 21.43], [1.46, 0.04, 21.52], [4.36, 1.95, 23.43], [5.84, 4.12, 23.48], [5.85, 8.29, 23.49], [4.38, 6.3, 23.6], [1.48, 8.2, 25.48], [2.95, 2.06, 25.66], [2.94, 6.22, 25.63], [1.49, 4.23, 25.65], [4.13, 6.11, 27.78], [5.46, 16.57, 27.28], [5.47, 4.18, 27.17], [4.32, 2.19, 27.91], [4.31, 10.13, 6.57], [5.43, 12.36, 7.33], [5.42, 16.45, 7.37], [4.11, 14.51, 6.74], [1.46, 16.39, 8.89], [2.95, 10.24, 8.85], [2.93, 14.41, 8.9], [1.48, 12.41, 9.09], [4.37, 14.33, 10.93], [5.83, 16.51, 11.07], [5.84, 12.34, 11.06], [4.35, 10.36, 11.1], [1.46, 12.27, 13.03], [2.93, 14.44, 13.12], [2.93, 10.28, 13.12], [1.46, 16.6, 13.21], [4.39, 10.21, 15.11], [5.85, 12.37, 15.19], [0.0, 16.53, 15.19], [4.39, 14.54, 15.28], [1.46, 16.45, 17.18], [2.93, 10.31, 17.27], [2.93, 14.47, 17.27], [1.46, 12.48, 17.36], [4.39, 14.39, 19.26], [0.0, 16.56, 19.35], [5.85, 12.4, 19.35], [4.39, 10.42, 19.44], [1.46, 12.33, 21.34], [2.93, 14.5, 21.43], [2.93, 10.34, 21.43], [1.46, 8.35, 21.52], [4.36, 10.26, 23.44], [5.83, 12.42, 23.48], [5.85, 16.59, 23.49], [4.38, 14.6, 23.61], [1.48, 16.51, 25.48], [2.96, 10.37, 25.67], [2.94, 14.52, 25.64], [1.48, 12.53, 25.66], [4.12, 14.4, 27.79], [5.47, 8.27, 27.27], [5.46, 12.48, 27.19], [4.3, 10.49, 27.95], [0.87, 2.13, 53.91], [1.85, 0.47, 52.27], [0.86, 2.13, 50.62], [1.86, 0.47, 47.29], [0.88, 2.13, 45.64], [1.86, 0.47, 44.0], [0.87, 2.13, 40.78], [1.85, 0.47, 39.14], [0.87, 2.13, 37.49], [5.73, 0.46, 34.3], [4.75, 2.12, 32.65], [5.74, 0.45, 31.01], [0.87, 5.46, 53.91], [1.85, 3.79, 52.27], [0.86, 5.45, 50.62], [1.86, 3.79, 47.29], [0.88, 5.46, 45.64], [1.86, 3.8, 44.0], [0.87, 5.46, 40.78], [1.85, 3.79, 39.14], [0.87, 5.45, 37.49], [5.73, 3.79, 34.3], [4.76, 5.45, 32.65], [5.74, 3.79, 31.01], [3.79, 3.79, 53.91], [4.77, 2.13, 52.27], [3.79, 3.79, 50.62], [4.78, 2.13, 47.29], [3.8, 3.79, 45.64], [4.78, 2.13, 44.0], [3.8, 3.79, 40.78], [4.78, 2.13, 39.14], [3.8, 3.79, 37.49], [2.81, 2.12, 34.31], [1.82, 3.78, 32.67], [2.79, 2.12, 31.03], [0.87, 8.78, 53.91], [1.85, 7.12, 52.27], [0.86, 8.78, 50.62], [1.86, 7.12, 47.29], [0.88, 8.78, 45.64], [1.86, 7.12, 44.0], [0.87, 8.78, 40.78], [1.85, 7.12, 39.14], [0.87, 8.78, 37.49], [5.74, 7.11, 34.29], [4.77, 8.77, 32.65], [5.75, 7.11, 31.01], [3.79, 7.12, 53.91], [4.77, 5.46, 52.27], [3.79, 7.12, 50.62], [4.78, 5.46, 47.29], [3.8, 7.12, 45.64], [4.78, 5.46, 44.0], [3.8, 7.12, 40.78], [4.78, 5.46, 39.14], [3.8, 7.12, 37.49], [2.82, 5.45, 34.3], [1.84, 7.11, 32.66], [2.8, 5.43, 31.02], [0.87, 12.1, 53.91], [1.85, 10.44, 52.27], [0.86, 12.1, 50.62], [1.86, 10.44, 47.29], [0.88, 12.11, 45.64], [1.86, 10.44, 44.0], [0.87, 12.1, 40.78], [1.85, 10.44, 39.14], [0.87, 12.1, 37.49], [5.75, 10.43, 34.3], [4.77, 12.09, 32.65], [5.76, 10.43, 31.02], [3.79, 10.44, 53.91], [4.77, 8.78, 52.27], [3.79, 10.44, 50.62], [4.78, 8.78, 47.29], [3.8, 10.44, 45.64], [4.78, 8.78, 44.0], [3.8, 10.44, 40.78], [4.78, 8.78, 39.14], [3.8, 10.44, 37.49], [2.82, 8.77, 34.3], [1.85, 10.43, 32.66], [2.82, 8.77, 31.0], [0.87, 15.43, 53.91], [1.85, 13.77, 52.27], [0.86, 15.43, 50.62], [1.86, 13.77, 47.29], [0.88, 15.43, 45.64], [1.86, 13.77, 44.0], [0.87, 15.43, 40.78], [1.85, 13.77, 39.14], [0.87, 15.43, 37.49], [5.74, 13.76, 34.3], [4.76, 15.42, 32.65], [5.75, 13.75, 31.01], [3.79, 13.77, 53.91], [4.77, 12.1, 52.27], [3.79, 13.77, 50.62], [4.78, 12.11, 47.29], [3.8, 13.77, 45.64], [4.78, 12.11, 44.0], [3.8, 13.77, 40.78], [4.78, 12.1, 39.14], [3.8, 13.76, 37.49], [2.82, 12.1, 34.3], [1.84, 13.76, 32.66], [2.82, 12.1, 31.0], [3.79, 0.47, 53.91], [4.77, 15.43, 52.27], [3.79, 0.47, 50.62], [4.78, 15.43, 47.29], [3.8, 0.47, 45.64], [4.78, 15.43, 44.0], [3.8, 0.47, 40.78], [4.78, 15.43, 39.14], [3.8, 0.47, 37.49], [2.82, 15.42, 34.3], [1.83, 0.46, 32.67], [2.81, 15.43, 31.01]], "relaxed_positions_A": [[4.31, 1.82, 6.57], [5.43, 4.05, 7.33], [5.42, 8.14, 7.37], [4.11, 6.2, 6.74], [1.46, 8.08, 8.89], [2.95, 1.93, 8.85], [2.93, 6.1, 8.9], [1.48, 4.1, 9.09], [4.37, 6.02, 10.93], [5.83, 8.2, 11.07], [5.84, 4.03, 11.06], [4.35, 2.05, 11.1], [1.46, 3.96, 13.03], [2.93, 6.12, 13.12], [2.93, 1.97, 13.12], [1.46, 8.29, 13.21], [4.39, 1.9, 15.11], [5.85, 4.06, 15.19], [0.0, 8.22, 15.19], [4.39, 6.23, 15.28], [1.46, 8.14, 17.18], [2.93, 2.0, 17.27], [2.93, 6.16, 17.27], [1.46, 4.17, 17.36], [4.39, 6.08, 19.26], [0.0, 8.25, 19.35], [5.85, 4.09, 19.35], [4.39, 2.11, 19.44], [1.46, 4.02, 21.34], [2.93, 6.19, 21.43], [2.93, 2.03, 21.43], [1.46, 0.04, 21.52], [4.36, 1.94, 23.44], [5.83, 4.1, 23.48], [5.85, 8.29, 23.49], [4.39, 6.29, 23.59], [1.48, 8.2, 25.47], [2.95, 2.04, 25.68], [2.95, 6.21, 25.62], [1.49, 4.22, 25.63], [4.11, 6.1, 27.78], [5.46, 16.56, 27.29], [5.44, 4.18, 27.13], [4.33, 2.18, 27.92], [4.31, 10.13, 6.57], [5.43, 12.36, 7.33], [5.42, 16.45, 7.37], [4.11, 14.51, 6.74], [1.46, 16.39, 8.89], [2.95, 10.24, 8.85], [2.93, 14.41, 8.9], [1.48, 12.41, 9.09], [4.37, 14.33, 10.93], [5.83, 16.51, 11.07], [5.84, 12.34, 11.06], [4.35, 10.36, 11.1], [1.46, 12.27, 13.03], [2.93, 14.44, 13.12], [2.93, 10.28, 13.12], [1.46, 16.6, 13.21], [4.39, 10.21, 15.11], [5.85, 12.37, 15.19], [0.0, 16.53, 15.19], [4.39, 14.54, 15.28], [1.46, 16.45, 17.18], [2.93, 10.31, 17.27], [2.93, 14.47, 17.27], [1.46, 12.48, 17.36], [4.39, 14.39, 19.26], [0.0, 16.56, 19.35], [5.85, 12.4, 19.35], [4.39, 10.42, 19.44], [1.46, 12.33, 21.34], [2.93, 14.5, 21.43], [2.93, 10.34, 21.43], [1.46, 8.35, 21.52], [4.36, 10.26, 23.44], [5.83, 12.42, 23.48], [5.85, 16.59, 23.49], [4.38, 14.6, 23.6], [1.47, 16.5, 25.48], [2.95, 10.36, 25.68], [2.94, 14.52, 25.62], [1.48, 12.53, 25.65], [4.1, 14.39, 27.79], [5.46, 8.26, 27.28], [5.44, 12.47, 27.15], [4.3, 10.48, 27.96], [0.89, 2.13, 54.07], [1.87, 0.47, 52.43], [0.89, 2.13, 50.79], [1.88, 0.47, 47.46], [0.9, 2.13, 45.81], [1.88, 0.47, 44.16], [0.9, 2.13, 40.95], [1.88, 0.47, 39.3], [0.9, 2.13, 37.65], [5.73, 0.46, 34.31], [4.75, 2.12, 32.66], [5.74, 0.45, 31.02], [0.89, 5.45, 54.07], [1.87, 3.79, 52.43], [0.89, 5.45, 50.79], [1.88, 3.79, 47.46], [0.9, 5.45, 45.81], [1.88, 3.79, 44.16], [0.9, 5.45, 40.95], [1.88, 3.79, 39.3], [0.9, 5.45, 37.65], [5.73, 3.78, 34.31], [4.75, 5.45, 32.66], [5.74, 3.79, 31.02], [3.82, 3.79, 54.07], [4.8, 2.13, 52.43], [3.82, 3.79, 50.79], [4.81, 2.13, 47.46], [3.83, 3.79, 45.81], [4.81, 2.13, 44.16], [3.82, 3.79, 40.95], [4.8, 2.13, 39.3], [3.82, 3.79, 37.65], [2.81, 2.12, 34.33], [1.83, 3.78, 32.68], [2.79, 2.12, 31.03], [0.89, 8.78, 54.07], [1.87, 7.12, 52.43], [0.89, 8.78, 50.79], [1.88, 7.12, 47.46], [0.9, 8.78, 45.81], [1.88, 7.12, 44.16], [0.9, 8.78, 40.95], [1.88, 7.11, 39.3], [0.9, 8.78, 37.65], [5.74, 7.11, 34.31], [4.77, 8.77, 32.66], [5.76, 7.11, 31.02], [3.82, 7.12, 54.07], [4.8, 5.45, 52.43], [3.82, 7.11, 50.79], [4.81, 5.45, 47.46], [3.83, 7.12, 45.81], [4.81, 5.45, 44.16], [3.82, 7.11, 40.95], [4.8, 5.45, 39.3], [3.82, 7.11, 37.65], [2.82, 5.45, 34.32], [1.84, 7.11, 32.67], [2.8, 5.44, 31.03], [0.89, 12.1, 54.07], [1.87, 10.44, 52.43], [0.89, 12.1, 50.79], [1.88, 10.44, 47.46], [0.9, 12.1, 45.81], [1.88, 10.44, 44.16], [0.9, 12.1, 40.95], [1.88, 10.44, 39.3], [0.9, 12.1, 37.65], [5.75, 10.43, 34.31], [4.77, 12.09, 32.66], [5.77, 10.43, 31.03], [3.82, 10.44, 54.07], [4.8, 8.78, 52.43], [3.82, 10.44, 50.79], [4.81, 8.78, 47.46], [3.83, 10.44, 45.81], [4.81, 8.78, 44.16], [3.82, 10.44, 40.95], [4.8, 8.78, 39.3], [3.82, 10.44, 37.65], [2.83, 8.77, 34.32], [1.85, 10.43, 32.67], [2.82, 8.77, 31.01], [0.89, 15.43, 54.07], [1.87, 13.76, 52.43], [0.89, 15.42, 50.79], [1.88, 13.76, 47.46], [0.9, 15.43, 45.81], [1.88, 13.77, 44.16], [0.9, 15.42, 40.95], [1.88, 13.76, 39.3], [0.9, 15.42, 37.65], [5.74, 13.76, 34.31], [4.76, 15.41, 32.66], [5.76, 13.75, 31.02], [3.82, 13.76, 54.07], [4.8, 12.1, 52.43], [3.82, 13.76, 50.79], [4.81, 12.1, 47.46], [3.83, 13.76, 45.81], [4.81, 12.1, 44.16], [3.82, 13.76, 40.95], [4.8, 12.1, 39.3], [3.82, 13.76, 37.65], [2.83, 12.1, 34.32], [1.84, 13.76, 32.67], [2.82, 12.1, 31.01], [3.82, 0.47, 54.07], [4.8, 15.43, 52.43], [3.82, 0.47, 50.79], [4.81, 15.43, 47.46], [3.83, 0.47, 45.81], [4.81, 15.43, 44.16], [3.82, 0.47, 40.95], [4.8, 15.42, 39.3], [3.82, 0.47, 37.65], [2.82, 15.42, 34.32], [1.83, 0.46, 32.68], [2.8, 15.43, 31.02]], "largest_force_eV_per_A": 0.018}, "notes_on_the_results": {"warnings": ["The joined cell has rearranged, moving an atom of Se in WSe₂ by 2.0 Å, and another search could end elsewhere.", "Alone, the slab of WSe₂ has rearranged, moving an atom of Se by 2.0 Å, much as in the joined cell. Its bare levels are that slab's, and the work is measured against it."]}, "run_times": ["structure search with the learned potential PET-MAD and D3 (208 atoms): 316 s on 16 vCPUs (AMD EPYC).", "r²SCAN+rVV10 potentials and edges of a bulk crystal in our DFT code, 2 runs (4 to 6 atoms): 4 to 6 s each on 16 vCPUs (AMD EPYC).", "HSE06 band edges of a bulk crystal in our DFT code, 2 runs (4 to 6 atoms): 7 to 15 s each on 16 vCPUs (AMD EPYC).", "r²SCAN+rVV10 relaxation of a slab in our DFT code, 3 runs (88 to 208 atoms): 120 to 1,040 s each on 16 vCPUs (AMD EPYC, Intel Xeon).", "r²SCAN+rVV10 single point of a slab in our DFT code, 3 runs (88 to 208 atoms): 93 to 414 s each on 16 vCPUs (AMD EPYC)."]}